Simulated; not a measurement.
{"formula": "CeTeS", "space_group": "Pnma", "property": "a calculation that gave no result", "of": {"calculation": "magnetocrystalline anisotropy", "settings": {"functional": "r2SCAN", "self-consistent": false}}, "method": {"name": "magnetocrystalline anisotropy, for the crystal as relaxed in r²SCAN+rVV10", "program": "dft"}, "notes": ["The remaining notes are on the crystal's structure and ground state.", "r²SCAN leaves the 4f electron of trivalent Ce at the Fermi level, which can make an insulator a metal. A partly filled 4f shell has several states in r²SCAN, and a calculation can end in one that is up to 0.1 eV per atom above the lowest."], "caution": "The crystal's structure or ground state is in some doubt; see the notes after the results.", "structure": {"cell": {"a": 7.765, "b": 4.364, "c": 8.854}, "sites": [["Ce", "4c", 0.2087, 0.25, 0.1222], ["Te", "4c", 0.4758, 0.25, 0.8392], ["S", "4c", 0.3532, 0.25, 0.4307]], "relaxed_in": "r²SCAN+rVV10", "starting_structure": "a guess, made by putting other elements into another crystal's structure, and relaxing or resizing it with learned potentials"}, "ground_state": {"method": "r²SCAN+rVV10", "program": "dft", "energy_above_hull_meV_per_atom": 85, "magnetic_order": "antiferromagnetic", "kind_of_order_is_decided_in_this_method": false}, "notes_on_the_results": {"notes": ["The anisotropy is not settled, since the spins' response to spin–orbit coupling could not be solved.", "The remaining notes are on the crystal's structure and ground state.", "The magnetic order is undecided, since the lowest states are too close to rank with confidence. Only some starts reach its moments, and DFT often gives such a metal moments that the real one lacks, so this one's may not be real.", "Spin–orbit coupling takes the ground state's density of states at the Fermi level from 0.39 to 0.94 per eV per atom. So large a change may come from a sharp peak, and is then unreliable."]}, "run_times": {"this_calculation": ["r²SCAN single point with force-theorem magnetic anisotropy, stopped by an error (12 atoms, 180 k-points, spin-polarised): 5.8 min on 16 vCPUs (Intel Xeon)."]}}